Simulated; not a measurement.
{"reaction": "Al(CH3CH(CH3)O)(CH3)2 + BH3 → AlH(CH3)2 + BH2OCH(CH3)2", "what": "Exchange of ligands in the gas: CH3CH(CH3)O on Al changes places with H on the B of BH3.", "abbreviations": {"CH3CH(CH3)O": "isopropoxide"}, "about": "One reaction of two uncharged molecules in the gas. The first is a precursor for atomic layer or chemical vapour deposition, a fragment of one or the product of its earlier exchanges, and the other a co-reactant, etchant, by-product or radical that it may meet. Such reactions run where doses overlap, and are only analogues of those on a surface. The reaction was listed by rule, so the same pair may react faster in another way, and its molecules may never have been made. Each is taken as a monomer, though some, such as BH3 and many of Al's, dimerise. Formulas show which atoms are joined, and no multiple bonds.", "method": {"program": "PySCF 2.15.1, in Gaussian basis sets with density fitting. Elements beyond Kr have scalar-relativistic core potentials, and lighter ones no relativity.", "search": "The learned potential OrbMol-v2 searched each molecule's shapes, conformers and spins. It sought the path from random guesses with the bonds half made, and by drawing the free molecules together, and followed each saddle down on both sides. Isomers of one complex are taken to interconvert freely.", "structures": "The lowest few forms of each molecule and the lowest path's saddles were relaxed in ωB97X-D3(BJ), in def2-TZVP with def2-SVP on C and H. So were that path's intermediates, and the reactants' complex and the deepest one where the potential binds them by over 34 kJ/mol, in one whole spin. That functional also gave the harmonic vibrations (by finite differences), the dipoles, the Mayer bond orders and the Hirshfeld charges, whose free atoms are spherical, spin-restricted Hartree–Fock ones.", "energies": "Single points on those structures in def2-TZVPD, with no counterpoise correction. ωB97M-V is the main method, and each molecule has the spin that is lowest in it. Open shells are unrestricted, and so is a singlet saddle, pair's complex or molecule with a partly filled d shell, where ωB97X-D3(BJ) finds that lower. Those states were tested for stability only in that functional, from which the others start. The d⁰ molecules of Cr, Ru and Os were tested too, unless a doubt says otherwise, but are taken as open shells only where all four functionals prefer that by 8 kJ/mol or more, since exact exchange favours it. Other singlet molecules are restricted and untested. r²SCAN has no exact exchange, and usually puts barriers too low. Spin–orbit coupling is left out, but for the levels of free O, OH and halogen atoms, which are from separate first-order PBE0 runs in our DFT code.", "CCSD(T)": "On restricted Hartree–Fock orbitals with a frozen core, in def2-TZVPP, plus MP2's change on going to def2-QZVPP. It isn't extrapolated to a complete basis. Transition metals' outer s and p shells, and the d shells of Ga to Br and In to I, are correlated in these valence bases with no counterpoise correction, which overbinds their saddles and complexes (by up to 26 kJ/mol, or 39%, in a few tests in MP2).", "thermal_terms": "Ideal gases at 1 bar, of rigid rotors with unscaled harmonic vibrations, each in one conformer. The entropy of modes under about 100 cm⁻¹ is damped by Grimme's formula. All the methods share these terms.", "rates": "Transition-state theory from the free reactants over each saddle, with Eckart's tunnelling. That is in series with their meeting, as hard spheres 5 Å across, and with the products' parting, by detailed balance with such a meeting (or for a single product, with its falling apart at kT/h). They're forward rates, in the limit of high pressure, with any complex in a steady state. An error of 10 kJ/mol changes one eightfold at 300 °C. The shared entropies' error can be tenfold too, and isn't in the spread."}, "known_errors": ["Against measurements on small molecules, ωB97M-V missed three of our five marks. Its reaction enthalpies are off by 7 kJ/mol on average (8%) in 27 cases with no transition metal, which passed, and by 20 (24%) in 14 with one, which missed. Its 16 rates of abstraction are off threefold on average, which passed. Its 12 other rates are off twentyfold, and their changes between like cases by 106%, which missed. The worst are its only two of transition metals: Ti(NMe2)4 with NH3 is ten million times too slow, for no known reason, and Fe(CO)4 with H2, which changes spin, 20,000 times too fast. Its 20 activation energies are off by 7 kJ/mol (42%), which missed. In that order CCSD(T), which lacks that Ti case, is off by 6%, 16%, elevenfold, eightfold and 21%. Four more cases have no calculated rate. Nearly all the rates are of silanes and germanes, and none is of Mo, W, Ru, Rh or Ir, nor of an exchange between centres, a silylation, an addition to an oxo or a transfer of O.", "In 47 random cases with a rate, most of them small, a separate search from other random starts gave one over ten times higher in 1 (2%), by 300,000 times, and over ten times lower in 2.", "DFT refines only the potential's lowest saddle for a stage, unless that fails. "], "molecules": {"Al(CH3CH(CH3)O)(CH3)2": {"spin": "singlet", "reacting_bonds": ["Al–O 1.70 Å, order 1.14"], "charges_e": ["Al +0.61"], "dipole_D": 0.99, "symmetry_number": 1}, "BH3": {"spin": "singlet", "reacting_bonds": ["B–H 1.20 Å, order 0.98"], "charges_e": ["B +0.18"], "dipole_D": 0.0, "symmetry_number": 6}, "AlH(CH3)2": {"spin": "singlet", "reacting_bonds": ["Al–H 1.59 Å, order 0.94"], "charges_e": ["Al +0.55"], "dipole_D": 0.75, "symmetry_number": 2}, "BH2OCH(CH3)2": {"spin": "singlet", "reacting_bonds": ["B–O 1.34 Å, order 1.39"], "charges_e": ["B +0.18"], "dipole_D": 1.92, "symmetry_number": 1}}, "reaction_enthalpy_at_298_K_kJ_mol": {"ωB97M-V": -15.3, "PW6B95-D3(BJ)": -19.6, "PBE0-D3(BJ)": -20.1, "r²SCAN-D4": -14.8, "CCSD(T)": -11.4, "range": "8.7 kJ/mol, 54% of their mean size", "signs": "agree"}, "of_which_zero_point_kJ_mol": 4.2, "reaction_entropy_at_298_K_J_mol_K": 8.7, "ωB97M-V_reaction_free_energy_at_1_bar_kJ_mol": {"100 °C": -19.0, "200 °C": -20.4, "300 °C": -21.9, "400 °C": -23.4}, "paths": [{"whole_spin": "singlet", "tries": 88, "path": "The lowest found. A lower one may exist.", "stages": [{"no_barrier": "On the potential the free reactants can fall together into an intermediate with both the old and the new bonds with no barrier. ωB97X-D3(BJ) single points at 20 places on that approach, from +3 to -173 kJ/mol over those molecules in their lowest spins, show none over 4 kJ/mol, though one between two of them wouldn't show, and that functional and basis tend to bind more than ωB97M-V does."}, {"no_barrier": "On the potential the free products can fall together into an intermediate with both the old and the new bonds with no barrier. ωB97X-D3(BJ) single points at 23 places on that approach, from +3 to -154 kJ/mol over those molecules in their lowest spins, show none over 4 kJ/mol, though one between two of them wouldn't show, and that functional and basis tend to bind more than ωB97M-V does."}], "lowest_complexes_found": [{"what": "an intermediate with both the old and the new bonds", "enthalpy_over_the_free_reactants_at_298_K_kJ_mol": {"ωB97M-V": -152.2, "PW6B95-D3(BJ)": -160.4, "PBE0-D3(BJ)": -165.2, "r²SCAN-D4": -162.0, "range": "13.0 kJ/mol, 8% of their mean size", "signs": "agree"}, "entropy_at_298_K_J_mol_K": -174.4, "parting": ["Al–O 1.82 Å, order 0.68", "B–H 1.30 Å, order 0.60"], "forming": ["Al–H 1.79 Å, order 0.38", "B–O 1.55 Å, order 0.65"], "other_bonds_between_the_two": ["Al–B 2.32 Å, order 0.16"], "charge_on_the_first_reactants_atoms_e": 0.2}, {"what": "the reactants' complex", "enthalpy_over_the_free_reactants_at_298_K_kJ_mol": {"ωB97M-V": -122.5, "PW6B95-D3(BJ)": -134.9, "PBE0-D3(BJ)": -141.7, "r²SCAN-D4": -139.6, "range": "19.2 kJ/mol, 14% of their mean size", "signs": "agree"}, "entropy_at_298_K_J_mol_K": -179.5, "parting": ["Al–O 1.69 Å, order 1.21", "B–H 1.29 Å, order 0.53"], "forming": ["Al–H 1.73 Å, order 0.43", "B–O 3.23 Å, order 0.00"], "other_bonds_between_the_two": ["Al–B 2.17 Å, order 0.34", "C–B 1.70 Å, order 0.82"], "charge_on_the_first_reactants_atoms_e": 0.22}]}], "rates": {"no_saddle": "The methods enter only by the reaction's free energy, so their agreement says nothing of the rate's error.", "°C": [100, 200, 300, 400], "log10_rate_constant_cm3_per_molecule_and_s": {"hard spheres": [-9.2, -9.2, -9.1, -9.1]}, "ωB97M-V_log10_chance_per_collision": [0.0, 0.0, 0.0, 0.0], "ωB97M-V_limited_at_300_°C_by": "the reactants' meeting, so this is only a ceiling, and the need to line up can make the real rate far lower"}, "doubts": ["Some of these results are doubtful; see the notes after them."], "notes_on_the_results": {"doubts": ["At 100 °C and 1 bar a complex's free energy in ωB97M-V is 68 kJ/mol under both the free reactants' and the products'. So once collisions have cooled it the pair can be held there, and the products may come far more slowly than this rate, which counts only free reactants."]}, "run_times": ["search over shapes, conformers and spins, with the learned potential OrbMol-v2, 4 runs (4 to 20 atoms): 12 to 70 s each on 4 vCPUs (AMD EPYC).", "ωB97X-D3(BJ) relaxations and vibrations, and single points in four functionals, in PySCF (20 atoms): 726 s on 8 vCPUs (AMD EPYC).", "ωB97X-D3(BJ) relaxations and vibrations, and single points in four functionals, in PySCF, 3 runs (4 to 14 atoms): 14 to 500 s each on 4 vCPUs (AMD EPYC).", "search for a reaction's path, with the learned potential OrbMol-v2 (24 atoms): 887 s on 16 vCPUs (AMD EPYC).", "ωB97X-D3(BJ) single points along a path, in PySCF, 2 runs (24 atoms): 210 to 296 s each on 8 vCPUs (AMD EPYC).", "ωB97X-D3(BJ) relaxation of a complex, its vibrations, and single points in four functionals, in PySCF, 2 runs (24 atoms): 1,105 to 1,107 s each on 8 vCPUs (AMD EPYC).", "CCSD(T) in a triple-zeta basis, and MP2 in that and a quadruple-zeta one, in PySCF (20 atoms): 2,099 s on 16 vCPUs (Intel Xeon).", "CCSD(T) in a triple-zeta basis, and MP2 in that and a quadruple-zeta one, in PySCF, 2 runs (4 to 10 atoms): 5 to 158 s each on 4 vCPUs (AMD EPYC).", "CCSD(T) in a triple-zeta basis, and MP2 in that and a quadruple-zeta one, in PySCF (14 atoms): 369 s on 8 vCPUs (AMD EPYC)."]}